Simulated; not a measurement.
{"title": "Ordered monolayers of R–COOH (R = octadecyl) on bare α-Al₂O₃(0001)", "method": "Plane-wave PAW DFT in VASP 6.6.1, at 0 K with no vibrations. rev-vdW-DF2 relaxed the structures, and r²SCAN+rVV10, optB88-vdW and BEEF-vdW are single points on those. The three vdW-DFs use VASP's recommended PAW datasets at 500 eV, and r²SCAN+rVV10 harder ones at 600 eV. The single points have real-space projectors, a dipole correction and on a metal a finer mesh of k-points than the relaxations. Smearing is Gaussian, of 0.15 eV on a metal and otherwise 0.03, and energies are extrapolated to none. At each density, rigid molecules with extended chains were packed from random starts, the learned potential PET-MAD-S with D3 relaxed and varied the best of those, and DFT relaxed the lowest few. The free molecule is the lowest of up to four conformers, with its chain extended. A second search on the potential began from the lowest arrangements of the heads and their protons that it had found with ethyl tails. Where a layer seemed to lie too high it had a further start, which was built from a like layer with another tail or on a like face, or came from a longer search on the potential.", "known_errors": "This kind of calculation missed our marks against measured monolayers, each of which was compared at its measured density, or else at the one with the lowest energy per molecule. For 33 layers the change of work function was off by 0.5 to 0.6 eV (69 to 87%, by the functional), mostly too negative, which is about as poor as guessing one value. Only 8 of those were measured from a clean face, and there rev-vdW-DF2 was off by 0.4 eV (56%). The tilts of 22 were off by 23° (109%), mostly too large. The thicknesses of 13 were off by 18%, and the densities of 18 by 19%, both mostly too small. The energies are unchecked. A second, harder search of 55 random layers found a packing over 0.1 eV lower for 3 of them, by up to 0.3 eV (16%). It moved their changes of work function, which depend strongly on the packing, by about 0.14 eV (12%) on average, and by up to 1.6 eV. Finer k-points moved 16 layers' energies by at most 0.02 eV (0.3% on average). The layer is a perfect crystal with at most three molecules in its cell, on a flat face. So small a cell can space the heads unevenly, which overstates a layer's crowding. A real layer has disordered chains, domains and pinholes, and may rebuild the face, as thiolates do on Cu, Ag and Au by binding adatoms. The search started from the stated form of the head, with acidic protons free to move, so another form may be lower. No barrier to forming the layer, or to its falling apart, was calculated. The energies leave out the entropy that a gas loses on binding, and any solvent, so they don't by themselves say which density forms. ", "face": {"name": "bare α-Al₂O₃(0001)", "made": "The slab was cut from the bulk crystal, with 4 Al–O₃–Al layers, of which the lowest is held. Its back is bare and relaxed. It keeps the lattice constants of r²SCAN+rVV10, and was relaxed again in each layer's own cell."}, "molecule": {"formula": "C₁₉H₃₈O₂", "smiles": "OC(=O)CCCCCCCCCCCCCCCCCC", "R": "octadecyl"}, "equation": "R–COOH → RCOO* + H*", "notation": "* marks what is on the face, and a negative energy is downhill from the clean face and the gas. The H* is on one of the face's anions. A tilt is from the face's normal, and the thickness runs from the clean face's highest atom to each molecule's highest, both other than H, and is averaged over the cell's molecules. The change of work function is that of the vacuum level over the face, against that under the slab. It leaves out band bending.", "layers": [{"molecules_per_nm²": 5.11, "area_per_molecule_Å²": 19.6, "molecules_in_the_cell": 1, "k_points": "4×4", "energy_of_the_equation_per_molecule_eV": {"rev-vdW-DF2": -3.51, "r²SCAN+rVV10": -3.59, "optB88-vdW": -4.27, "BEEF-vdW": -3.01}, "energy_per_area_in_rev-vdW-DF2_eV_per_nm²": -17.9, "change_of_work_function_eV": {"rev-vdW-DF2": -0.46, "r²SCAN+rVV10": -0.38, "optB88-vdW": -0.44, "BEEF-vdW": -0.33}, "tilt_of_each_tail_degrees": [26], "thickness_Å": 23.5, "gauche_bonds_within_the_cell's_tails": 0, "each_molecule's_bonds_to_the_face_Å": ["O–Al 1.79"], "packings_relaxed_with_the_potential": 235, "DFT's_other_packings_above_it_eV_per_molecule": [0.02, 0.15]}, {"molecules_per_nm²": 3.41, "area_per_molecule_Å²": 29.3, "molecules_in_the_cell": 2, "k_points": "3×3", "energy_of_the_equation_per_molecule_eV": {"rev-vdW-DF2": -3.76, "r²SCAN+rVV10": -3.83, "optB88-vdW": -4.51, "BEEF-vdW": -3.45}, "energy_per_area_in_rev-vdW-DF2_eV_per_nm²": -12.8, "change_of_work_function_eV": {"rev-vdW-DF2": -0.76, "r²SCAN+rVV10": -0.73, "optB88-vdW": -0.76, "BEEF-vdW": -0.68}, "tilt_of_each_tail_degrees": [53, 53], "thickness_Å": 16.7, "gauche_bonds_within_the_cell's_tails": 0, "each_molecule's_bonds_to_the_face_Å": ["O–Al 1.86, O–Al 1.86", "O–Al 1.81"], "packings_relaxed_with_the_potential": 476, "DFT's_other_packings_above_it_eV_per_molecule": [0.07, 0.14]}, {"molecules_per_nm²": 2.56, "area_per_molecule_Å²": 39.1, "molecules_in_the_cell": 1, "k_points": "2×4", "energy_of_the_equation_per_molecule_eV": {"rev-vdW-DF2": -3.61, "r²SCAN+rVV10": -3.58, "optB88-vdW": -4.35, "BEEF-vdW": -3.43}, "energy_per_area_in_rev-vdW-DF2_eV_per_nm²": -9.2, "change_of_work_function_eV": {"rev-vdW-DF2": -0.92, "r²SCAN+rVV10": -0.92, "optB88-vdW": -0.93, "BEEF-vdW": -0.89}, "tilt_of_each_tail_degrees": [61], "thickness_Å": 13.4, "gauche_bonds_within_the_cell's_tails": 0, "each_molecule's_bonds_to_the_face_Å": ["O–Al 1.87, O–Al 1.89"], "packings_relaxed_with_the_potential": 240, "DFT's_other_packings_above_it_eV_per_molecule": [0.17, 0.2, 0.2, 0.36]}], "between_the_densities": {"molecules_per_nm²_with_the_lowest_energy_per_molecule": {"rev-vdW-DF2": 3.41, "r²SCAN+rVV10": 3.41, "optB88-vdW": 3.41, "BEEF-vdW": 3.41}, "one_density_is_within_0.05_eV_of_the_lowest_in_every_method": true, "energy_of_each_added_molecule_eV": {"from 2.56 to 3.41 per nm²": {"rev-vdW-DF2": -4.2, "r²SCAN+rVV10": -4.6, "optB88-vdW": -5.0, "BEEF-vdW": -3.5}, "from 3.41 to 5.11 per nm²": {"rev-vdW-DF2": -3.0, "r²SCAN+rVV10": -3.1, "optB88-vdW": -3.8, "BEEF-vdW": -2.1}}, "note": "An added molecule's energy is a small difference between two layers, which magnifies their errors several times."}, "structure_of_one_layer": {"molecules_per_nm²": 5.11, "cell_Å": [[4.491, -1.556, 0.0], [-0.898, 4.668, 0.0], [0.0, 0.0, 54.0]], "atoms_Å": ["Al 0.00 0.00 1.00 held", "O 2.92 -0.97 1.14 held", "O 3.87 1.45 1.14 held", "O 1.30 1.07 1.14 held", "Al 0.90 2.59 2.00 held", "Al 2.70 0.52 2.30", "O 0.62 4.05 3.31", "O -0.21 1.62 3.29", "O 2.30 2.11 3.30", "Al -0.00 0.00 4.18", "Al 0.91 2.59 4.64", "O -0.62 3.19 5.49", "O 1.09 0.96 5.52", "O 2.23 3.60 5.51", "Al 2.67 0.51 6.45", "Al 0.04 -0.07 6.79", "O 2.50 1.96 7.64", "O 1.59 -0.49 7.61", "O 4.16 -0.06 7.83", "Al 1.03 2.60 8.28", "O 1.01 2.71 10.07", "C 1.34 3.82 10.66", "O 2.10 4.68 10.15", "C 0.71 4.04 12.01", "C 1.38 5.10 12.88", "C 0.72 5.25 14.25", "C 1.40 6.27 15.14", "C 0.75 6.42 16.52", "C 1.45 7.44 17.42", "C 0.81 7.57 18.80", "C 1.51 8.57 19.71", "C 0.87 8.70 21.09", "C 1.56 9.70 22.01", "C 0.91 9.80 23.38", "C 1.61 10.80 24.31", "C 0.95 10.89 25.69", "C 1.63 11.87 26.64", "C 0.96 11.92 28.01", "C 1.63 12.87 29.01", "C 0.94 12.89 30.37", "C 1.62 13.78 31.40", "H 0.65 3.07 12.53", "H -0.34 4.33 11.80", "H 1.39 6.06 12.34", "H 2.45 4.83 13.02", "H 0.70 4.27 14.76", "H -0.34 5.53 14.11", "H 2.47 5.99 15.28", "H 1.42 7.26 14.64", "H 0.73 5.44 17.02", "H -0.31 6.72 16.39", "H 1.46 8.43 16.92", "H 2.51 7.15 17.53", "H -0.25 7.86 18.68", "H 0.79 6.58 19.29", "H 2.57 8.28 19.82", "H 1.53 9.57 19.22", "H -0.20 8.99 20.97", "H 0.85 7.70 21.57", "H 1.58 10.69 21.52", "H 2.63 9.41 22.12", "H -0.15 10.09 23.27", "H 0.90 8.80 23.86", "H 1.62 11.80 23.84", "H 2.67 10.51 24.43", "H -0.11 11.18 25.57", "H 0.93 9.88 26.16", "H 1.65 12.88 26.19", "H 2.70 11.58 26.76", "H -0.10 12.22 27.89", "H 0.94 10.90 28.44", "H 2.69 12.57 29.14", "H 1.66 13.89 28.59", "H -0.11 13.22 30.23", "H 0.88 11.85 30.76", "H 1.08 13.79 32.36", "H 1.68 14.82 31.04", "H 2.65 13.44 31.60", "H 3.60 -0.13 8.72"]}, "run_times": ["rev-vdW-DF2 relaxation of a molecule in VASP, with the learned potential PET-MAD-S choosing the steps, 2 runs (59 atoms): 527 to 528 s each on 32 vCPUs (AMD EPYC).", "single points of a molecule in VASP, in rev-vdW-DF2, optB88-vdW, BEEF-vdW (59 atoms): 360 s on 32 vCPUs (Intel Xeon).", "single points of a molecule in VASP, in r²SCAN+rVV10 (59 atoms): 431 s on 32 vCPUs (AMD EPYC).", "search over packings with the learned potential PET-MAD-S and D3, 13 runs (31 to 99 atoms): 130 to 953 s each on 16 vCPUs (AMD EPYC, Intel Xeon).", "rev-vdW-DF2 relaxation in VASP, with the learned potential PET-MAD-S choosing the steps, 16 runs (60 to 178 atoms): 530 to 32,495 s each on 32 vCPUs (AMD EPYC, Intel Xeon).", "rev-vdW-DF2 relaxation in VASP, with the learned potential PET-MAD-S choosing the steps, 4 runs (20 to 40 atoms): 499 to 1,478 s each on 16 vCPUs (AMD EPYC, Intel Xeon).", "single points in VASP, in rev-vdW-DF2, optB88-vdW, BEEF-vdW, 4 runs (60 to 178 atoms): 820 to 1,564 s each on 32 vCPUs (AMD EPYC).", "single points in VASP, in r²SCAN+rVV10, 6 runs (20 to 178 atoms): 403 to 1,926 s each on 32 vCPUs (AMD EPYC, Intel Xeon).", "single points in VASP, in rev-vdW-DF2, with spin, 3 runs (79 to 178 atoms): 481 to 1,410 s each on 32 vCPUs (AMD EPYC).", "single points in VASP, in rev-vdW-DF2, optB88-vdW, BEEF-vdW, 2 runs (20 to 40 atoms): 456 to 851 s each on 16 vCPUs (AMD EPYC).", "search over packings with the learned potential PET-MAD-S and D3, 6 runs (82 to 178 atoms): 853 to 2,294 s each on 32 vCPUs (AMD EPYC)."]}